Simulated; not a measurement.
{"subject": "Diffusion of W in place of Si, with one Si vacancy, along the Σ5 (310)[001] symmetric tilt boundary of NiSi2 (fluorite)", "series": ["Vacancies, alone or with a guest, diffusing along the Σ5 (310)[001] symmetric tilt boundary of NiSi2 (fluorite), in which the moving element changes", "Diffusion of W in place of Si, with one Si vacancy, along grain boundaries of NiSi2 (fluorite), in which the boundary changes"], "method": "Plane-wave PAW r²SCAN, at a cutoff of 480 eV, with no spin–orbit coupling, zero-point energy, tunnelling or entropy. The periodic cell has 168 sites and one defect, 10.1 Å from its images. Its size is fixed, as are the atoms at its second boundary, 12.3 Å away. The perfect crystal's cell has 96 sites, and meshes that are about as dense. A learned potential proposed the defect's forms and the hops between them, some of several atoms at once, within about 4.5 Å of the boundary. An optimiser of ours then relaxed on r²SCAN's forces the forms that might be lowest, and the forms and saddles of the lowest routes, aiming at 0.03 eV/Å, on 4 k-points and with a Gaussian smearing of 0.25 eV. Those runs had no spin. It passed by those of the host's hops that the potential, corrected by the case's DFT results, put about 0.3 eV or more under their route's top. For some lesser hop it found only a path that stays under the route's top, and no saddle. Hops in which atoms pass from site to site in a ring round the cell, or that take an antisite about half its width from the rest of the defect, were left out. Each relaxed hop was traced from end to end, in steps that move no atom by more than about 1 Å, so a short one may have no points but its ends and its top. No frequencies were calculated. Each energy is a single point on 28 k-points, with a search for lower electronic states, extrapolated from a smearing of 0.15 eV. There the program solves a few k-points and interpolates to the rest, and the search's trials take a coarser mesh. The other methods are such single points on r²SCAN's deciding structures, on 28 k-points, scaled to their own volume of NiSi2: PBEsol (360 eV, lengths × 1.0007) and RPBE (360 eV, lengths × 1.0174). Lengths, charges and moments are r²SCAN's. A route is a chain of hops that carries W on without end, at least partly along the named direction, and its migration barrier is its highest point over that defect's lowest form. A guest and its vacancy or extra atom travel together, within about half the cell's width, so routes on which they part are left out. Of the host's atoms only Si was sent from site to site, so forms and routes with antisites weren't sought, though any that turned up count. They could raise or lower the barrier. Each migration barrier counts from the lowest state in its own cell, so where the boundary binds the mover it can have a higher one than the crystal and still carry more.", "known_errors": "In random cases without a gap, a second search, twice as hard and on another potential, changed the easiest direction's value by 0.03 eV on average (2% of the mean value), and by over 0.1 eV in 4 of 32, and the other direction's by 0.02 eV on average (1% of the mean value), and by over 0.1 eV in 3 of 32. In tests, mostly of metals' grain boundaries, a new search in a cell of about twice the area changed the easiest direction's value by 0.15 eV on average (8% of the mean value), and by over 0.1 eV in 7 of 12, and the other direction's by 0.13 eV on average (6% of the mean value), and by over 0.1 eV in 3 of 11. One ordered boundary or interface at 0 K isn't a real one, which is more disordered and has many routes. ", "lab_check": "Too few measurements could be compared to pass or fail our migration barriers in conducting compounds. The mean error of r²SCAN was 1.56 eV for 3 loosely measured activation energies of guests in films of TiN (205% of their size, with all of ours too high). Such measurements disagree widely, and a film may have open gaps between its grains.", "clean_boundary": {"method": "r²SCAN", "crystal": "fluorite", "sigma": 5, "disorientation_deg": 36.87, "energy_J_m2": 0.841, "excess_volume_A": 0.36, "roomiest_hole_radius_A": 2.58, "roomiest_hole_radius_in_the_bulk_A": 2.33, "repeat_in_coincidence_cells": 1, "found_by": "A search of 4,698 trials on interatomic potentials, ranked by the learned PET-MAD, varied the grains' slide, the boundary's number of atoms and its repeat, at the crystal's composition. r²SCAN relaxed the lowest candidates, and this is the lowest of those that ended soundly, or the simplest that ties with it."}, "doubts": ["At the boundary a lone Si vacancy's lowest form has antisites in r²SCAN. Those weren't sought systematically beside the guest, so the pair may be only metastable, and its values don't compare with that vacancy's.", "Some of these results are doubtful; see the notes after them."], "in_the_perfect_crystal": [{"defect": "W in place of Si, with one Si vacancy", "searched": {"PET-MAD": {"starts": 109, "forms": 15, "paths": 63}, "r²SCAN": {"forms": 2, "paths": 1}}, "forms": [{"form": "A", "W": {"neighbours_A": {"Si": [2.45, 2.45, 2.45, 2.45, 2.45, 2.45], "Ni": [2.77, 2.77, 2.77, 2.77, 2.77, 2.77]}, "next_atom_beyond_those_A": 4.39, "Voronoi_volume_A3": 13.5, "from_the_nearest_Si_site_A": 2.33, "Bader_charge_e": 0.34}, "emptiest_Si_site_before_it_was_emptied": {"neighbours_A": {"Ni": [2.33, 2.33, 2.33, 2.33], "Si": [2.69, 2.69, 2.69, 2.69, 2.69, 2.69]}, "next_atom_beyond_those_A": 3.81, "Voronoi_volume_A3": 14.0}, "nearest_atom_to_that_site_now_A": 2.33, "W_to_that_A": 2.33, "over_the_lowest_form_eV": {"r²SCAN": 0.0}}, {"form": "B", "W": {"neighbours_A": {"Ni": [2.4, 2.4, 2.47, 2.47], "Si": [2.67, 2.68, 2.68, 2.68, 2.69]}, "next_atom_beyond_those_A": 3.7, "Voronoi_volume_A3": 15.9, "from_the_nearest_Si_site_A": 0.06, "Bader_charge_e": 0.72}, "emptiest_Si_site_before_it_was_emptied": {"neighbours_A": {"Ni": [2.33, 2.33, 2.33, 2.33], "Si": [2.69, 2.69, 2.69, 2.69, 2.69, 2.69]}, "next_atom_beyond_those_A": 3.81, "Voronoi_volume_A3": 14.0}, "nearest_atom_to_that_site_now_A": 2.44, "W_to_that_A": 2.63, "over_the_lowest_form_eV": {"r²SCAN": 1.31}}], "main_hops": [{"hop": 1, "between_forms": ["B", "B"], "atoms_that_move_A": [["W", 2.57]], "W_at_the_top": {"neighbours_A": {"Ni": [2.34, 2.34]}, "next_atom_beyond_those_A": 2.91, "Voronoi_volume_A3": 17.5, "Bader_charge_e": 0.8}, "top_over_its_two_ends_eV": {"r²SCAN": [1.18, 1.18]}, "top_over_the_lowest_form_eV": {"r²SCAN": 2.48}}], "lowest_route_in_any_direction": {"hops_in_a_repeat": 6, "repeat_A": 3.8, "highest_hop": 1, "migration_barrier_eV": {"r²SCAN": 2.48, "PBEsol": 2.29, "RPBE": 2.43}}}], "at_the_boundary": [{"defect": "W in place of Si, with one Si vacancy", "searched": {"PET-MAD": {"starts": 666, "forms": 527, "paths": 715}, "r²SCAN": {"forms": 56, "paths": 32, "further_tops_looked_at": 32}}, "forms": [{"form": "A", "W": {"height_A": 0.78, "neighbours_A": {"Si": [2.46, 2.54, 2.62, 2.62, 2.63, 2.66, 2.67, 2.77, 3.22], "Ni": [2.95, 3.21]}, "next_atom_beyond_those_A": 3.69, "Voronoi_volume_A3": 15.3, "from_the_nearest_Si_site_A": 0.91, "Bader_charge_e": 0.36}, "antisites": ["Ni on Si, 2.3 Å from the empty site"], "atoms_between_sites": ["Ni", "W"], "element_of_the_empty_site": "Ni", "emptiest_Si_site_before_it_was_emptied": {"height_A": 3.69, "neighbours_A": {"Ni": [2.28, 2.29, 2.33, 2.35], "Si": [2.65, 2.66, 2.71, 2.73, 2.75, 2.78]}, "next_atom_beyond_those_A": 3.69, "Voronoi_volume_A3": 14.1}, "nearest_atom_to_that_site_now_A": 0.47, "W_to_that_A": 3.4, "host_atoms_well_off_their_sites": 2, "over_the_lowest_form_eV": {"r²SCAN": 0.0}}, {"form": "B", "W": {"height_A": 0.83, "neighbours_A": {"Si": [2.46, 2.53, 2.62, 2.63, 2.66, 2.69, 2.71, 2.75, 2.99], "Ni": [2.91]}, "next_atom_beyond_those_A": 3.6, "Voronoi_volume_A3": 15.4, "from_the_nearest_Si_site_A": 0.99, "Bader_charge_e": 0.33}, "antisites": ["Ni on Si, 2.3 Å from the empty site"], "atoms_between_sites": ["W"], "element_of_the_empty_site": "Ni", "emptiest_Si_site_before_it_was_emptied": {"height_A": 3.72, "neighbours_A": {"Ni": [2.29, 2.3, 2.32, 2.35], "Si": [2.62, 2.66, 2.71, 2.71, 2.73, 2.74]}, "next_atom_beyond_those_A": 3.71, "Voronoi_volume_A3": 13.9}, "nearest_atom_to_that_site_now_A": 0.44, "W_to_that_A": 3.34, "host_atoms_well_off_their_sites": 1, "over_the_lowest_form_eV": {"r²SCAN": 0.06}}, {"form": "C", "W": {"height_A": 0.8, "neighbours_A": {"Si": [2.43, 2.46, 2.5, 2.52, 2.53, 2.63], "Ni": [2.6, 2.8, 2.81, 2.87, 2.96]}, "next_atom_beyond_those_A": 3.3, "Voronoi_volume_A3": 14.9, "from_the_nearest_Si_site_A": 2.33, "Bader_charge_e": 0.41}, "emptiest_Si_site_before_it_was_emptied": {"height_A": 1.16, "neighbours_A": {"Ni": [2.29, 2.35, 2.35], "Si": [2.47, 2.52, 2.66, 2.71]}, "next_atom_beyond_those_A": 2.92, "Voronoi_volume_A3": 16.0}, "nearest_atom_to_that_site_now_A": 2.38, "W_to_that_A": 2.41, "over_the_lowest_form_eV": {"r²SCAN": 0.96}}, {"form": "D", "W": {"height_A": 0.91, "neighbours_A": {"Ni": [2.5, 2.64, 2.73, 2.96], "Si": [2.54, 2.57, 2.59, 2.69, 2.69, 2.81, 2.92]}, "next_atom_beyond_those_A": 3.64, "Voronoi_volume_A3": 16.0, "from_the_nearest_Si_site_A": 0.45, "Bader_charge_e": 0.58}, "emptiest_Si_site_before_it_was_emptied": {"height_A": 1.84, "neighbours_A": {"Ni": [2.33, 2.33, 2.34], "Si": [2.38, 2.61, 2.62, 2.69, 2.78]}, "next_atom_beyond_those_A": 3.02, "Voronoi_volume_A3": 15.1}, "nearest_atom_to_that_site_now_A": 2.32, "W_to_that_A": 3.91, "over_the_lowest_form_eV": {"r²SCAN": 0.97}}, {"form": "E", "W": {"height_A": 0.28, "neighbours_A": {"Si": [2.42, 2.46, 2.68, 2.87, 2.89, 2.95, 2.96], "Ni": [2.69, 2.82, 3.02, 3.04]}, "next_atom_beyond_those_A": 3.64, "Voronoi_volume_A3": 17.1, "from_the_nearest_Si_site_A": 1.23, "Bader_charge_e": 0.46}, "emptiest_Si_site_before_it_was_emptied": {"height_A": 0.09, "neighbours_A": {"Ni": [2.19], "Si": [2.37, 2.38, 2.41, 2.48]}, "next_atom_beyond_those_A": 3.05, "Voronoi_volume_A3": 16.1}, "nearest_atom_to_that_site_now_A": 1.28, "W_to_that_A": 1.28, "host_atoms_well_off_their_sites": 1, "over_the_lowest_form_eV": {"r²SCAN": 1.08}}, {"form": "F", "W": {"height_A": 0.76, "neighbours_A": {"Si": [2.47, 2.5, 2.5, 2.51, 2.54, 2.58, 2.68], "Ni": [2.55, 2.74, 2.83, 2.93, 2.99, 3.03]}, "next_atom_beyond_those_A": 3.99, "Voronoi_volume_A3": 13.5, "from_the_nearest_Si_site_A": 2.26, "Bader_charge_e": 0.39}, "emptiest_Si_site_before_it_was_emptied": {"height_A": 2.63, "neighbours_A": {"Ni": [2.38, 2.39, 2.42, 2.43], "Si": [2.63, 2.71, 2.72, 2.76, 2.83]}, "next_atom_beyond_those_A": 3.25, "Voronoi_volume_A3": 15.8}, "nearest_atom_to_that_site_now_A": 2.5, "W_to_that_A": 5.02, "over_the_lowest_form_eV": {"r²SCAN": 1.21}}, {"form": "G", "W": {"height_A": 0.75, "neighbours_A": {"Si": [2.47, 2.48, 2.49, 2.5, 2.5, 2.56], "Ni": [2.58, 2.71, 2.77, 2.86, 2.96]}, "next_atom_beyond_those_A": 3.31, "Voronoi_volume_A3": 14.7, "from_the_nearest_Si_site_A": 2.17, "Bader_charge_e": 0.35}, "emptiest_Si_site_before_it_was_emptied": {"height_A": 1.84, "neighbours_A": {"Ni": [2.33, 2.33, 2.34], "Si": [2.38, 2.61, 2.62, 2.69, 2.78]}, "next_atom_beyond_those_A": 3.02, "Voronoi_volume_A3": 15.1}, "nearest_atom_to_that_site_now_A": 2.37, "W_to_that_A": 2.48, "over_the_lowest_form_eV": {"r²SCAN": 1.25}}, {"form": "H", "W": {"height_A": 0.38, "neighbours_A": {"Ni": [2.37, 2.95], "Si": [2.4, 2.43, 2.46, 2.63, 2.68, 2.71]}, "next_atom_beyond_those_A": 3.07, "Voronoi_volume_A3": 15.2, "from_the_nearest_Si_site_A": 0.62, "Bader_charge_e": 0.34}, "emptiest_Si_site_before_it_was_emptied": {"height_A": 1.82, "neighbours_A": {"Ni": [2.25, 2.34, 2.35], "Si": [2.48, 2.61, 2.64, 2.67, 2.74, 2.78]}, "next_atom_beyond_those_A": 3.3, "Voronoi_volume_A3": 14.9}, "nearest_atom_to_that_site_now_A": 2.28, "W_to_that_A": 2.92, "host_atoms_well_off_their_sites": 2, "over_the_lowest_form_eV": {"r²SCAN": 1.75}}], "main_hops": [{"hop": 1, "between_forms": ["one that isn't listed", "G"], "atoms_that_move_A": [["W", 2.17]], "W_at_the_top": {"height_A": 0.66, "neighbours_A": {"Si": [2.4, 2.43, 2.49, 2.67, 2.88, 2.95], "Ni": [2.83, 2.86, 2.9, 2.91, 2.96]}, "next_atom_beyond_those_A": 3.29, "Voronoi_volume_A3": 16.2, "Bader_charge_e": 0.43}, "top_over_the_lowest_form_eV": {"r²SCAN": 2.05}}, {"hop": 2, "between_forms": ["one that isn't listed", "one that isn't listed"], "atoms_that_move_A": [["W", 2.92]], "W_at_the_top": {"height_A": 0.5, "neighbours_A": {"Si": [2.42, 2.49, 2.53, 2.64, 2.78], "Ni": [2.56, 2.74, 2.97]}, "next_atom_beyond_those_A": 3.07, "Voronoi_volume_A3": 16.9, "Bader_charge_e": 0.41}, "top_over_the_lowest_form_eV": {"r²SCAN": 2.07}}, {"hop": 3, "between_forms": ["D", "C"], "atoms_that_move_A": [["W", 2.0]], "W_at_the_top": {"height_A": 0.37, "neighbours_A": {"Si": [2.42, 2.46, 2.57, 2.75, 2.85, 2.97], "Ni": [2.56, 2.83, 2.95]}, "next_atom_beyond_those_A": 3.25, "Voronoi_volume_A3": 16.7, "Bader_charge_e": 0.46}, "top_over_its_two_ends_eV": {"r²SCAN": [1.13, 1.14]}, "top_over_the_lowest_form_eV": {"r²SCAN": 2.1}}, {"hop": 4, "between_forms": ["F", "G"], "atoms_that_move_A": [["Si", 3.26]], "Si_at_the_top": {"height_A": 1.28, "neighbours_A": {"Ni": [2.14, 2.16]}, "next_atom_beyond_those_A": 2.45, "Voronoi_volume_A3": 17.9, "Bader_charge_e": 0.53}, "top_over_its_two_ends_eV": {"r²SCAN": [0.93, 0.89]}, "top_over_the_lowest_form_eV": {"r²SCAN": 2.14}}, {"hop": 5, "between_forms": ["one that isn't listed", "one that isn't listed"], "atoms_that_move_A": [["W", 2.27]], "W_at_the_top": {"height_A": 1.14, "neighbours_A": {"Si": [2.36, 2.47, 2.59, 2.73, 2.86], "Ni": [2.54, 2.62, 2.74, 2.95]}, "next_atom_beyond_those_A": 3.05, "Voronoi_volume_A3": 15.3, "Bader_charge_e": 0.4}, "top_over_the_lowest_form_eV": {"r²SCAN": 2.18}}, {"hop": 6, "between_forms": ["one that isn't listed", "one that isn't listed"], "atoms_that_move_A": [["Si", 2.28]], "Si_at_the_top": {"height_A": 1.33, "neighbours_A": {"Ni": [2.4, 2.53], "W": [2.44], "Si": [2.45, 2.48]}, "next_atom_beyond_those_A": 2.9, "Voronoi_volume_A3": 18.5, "Bader_charge_e": 0.08}, "top_over_the_lowest_form_eV": {"r²SCAN": 2.24}}, {"hop": 7, "between_forms": ["H", "E"], "atoms_that_move_A": [["Si", 2.54], ["W", 1.18]], "W_at_the_top": {"height_A": 0.32, "neighbours_A": {"Si": [2.35, 2.42, 2.62, 2.62, 2.71, 2.79], "Ni": [2.37, 2.98, 2.99]}, "next_atom_beyond_those_A": 3.32, "Voronoi_volume_A3": 15.8, "Bader_charge_e": 0.36}, "top_over_its_two_ends_eV": {"r²SCAN": [0.49, 1.17]}, "top_over_the_lowest_form_eV": {"r²SCAN": 2.25}}, {"hop": 8, "between_forms": ["one that isn't listed", "one that isn't listed"], "atoms_that_move_A": [["W", 1.9], ["Ni", 1.24]], "W_at_the_top": {"height_A": 0.26, "neighbours_A": {"Si": [2.36, 2.63, 2.87, 2.91], "Ni": [2.55, 2.59, 2.73]}, "next_atom_beyond_those_A": 3.15, "Voronoi_volume_A3": 18.1, "Bader_charge_e": 0.55, "moment_muB": 0.5}, "top_over_the_lowest_form_eV": {"r²SCAN": 2.25}}], "lowest_route_along_[001]": {"hops_in_a_repeat": 13, "repeat_A": {"[001]": 5.39, "[1-30]": 0.0}, "highest_hop": 4, "migration_barrier_eV": {"r²SCAN": 2.14, "PBEsol": 2.26, "RPBE": 1.97}}, "lowest_route_along_[1-30]": {"hops_in_a_repeat": 23, "repeat_A": {"[001]": 5.39, "[1-30]": 8.52}, "highest_hop": 8, "migration_barrier_eV": {"r²SCAN": 2.25, "PBEsol": 2.38, "RPBE": 2.14}}}], "result": {"in the perfect crystal": {"migration_barrier_eV": {"r²SCAN": 2.48, "PBEsol": 2.29, "RPBE": 2.43}}, "along [001]": {"migration_barrier_eV": {"r²SCAN": 2.14, "PBEsol": 2.26, "RPBE": 1.97}}, "along [1-30]": {"migration_barrier_eV": {"r²SCAN": 2.25, "PBEsol": 2.38, "RPBE": 2.14}}, "easiest_top_over_the_lowest_state_in_the_perfect_crystal_eV": {"r²SCAN": 1.8, "PBEsol": 1.53, "RPBE": 1.5}, "easiest_direction_less_the_perfect_crystal_eV": {"r²SCAN": -0.34, "PBEsol": -0.03, "RPBE": -0.46}, "with_the_segregation_energy_counted": {"about": "That difference plus the segregation energy is the change in the activation energy of the flux that this defect carries, while it's dilute and in equilibrium with the perfect crystal. A strongly bound one soon fills its sites, and then gains less. Another defect may carry more."}, "log10_rates": {"about": "The common logarithm of (kT/h) exp(−E/kT), per second, with that migration barrier as E. The prefactor is assumed, and entropies and correlation are left out, so it may be off by a few powers of ten. It's for a defect that is already there.", "at_100_C": {"easiest direction": {"r²SCAN": -16.0, "PBEsol": -17.6, "RPBE": -13.7, "spread": 3.9}, "perfect crystal": {"r²SCAN": -20.6, "PBEsol": -18.0, "RPBE": -19.9, "spread": 2.6}}, "at_400_C": {"easiest direction": {"r²SCAN": -2.9, "PBEsol": -3.8, "RPBE": -1.6, "spread": 2.2}, "perfect crystal": {"r²SCAN": -5.4, "PBEsol": -4.0, "RPBE": -5.0, "spread": 1.4}}}}, "structures": {"of": "W in place of Si, with one Si vacancy, at the boundary, relaxed in r²SCAN", "cell_A": [[5.3861, 8.5162, 0.0], [-5.3861, 8.5162, 0.0], [0.0, 0.0, 24.5604]], "boundary_at_z_A": 12.28, "symbols": "Ni Ni Ni Ni Ni Ni Ni Ni Ni Ni Si Si Si Si Si Si Si Si Si Si Si Si Si Si Si Si Ni Ni Ni Ni Ni Ni Ni Ni Ni Ni Ni Ni Ni Ni Ni Ni Ni Ni Ni Ni Ni Ni Ni Ni Ni Ni Ni Ni Ni Ni Ni Ni Ni Ni Ni Ni Ni Ni Ni Ni Ni Ni Ni Ni Ni Ni Si Si Si Si Si Si Si Si Si Si Si Si Si Si Si Si Si Si Si Si Si Si Si Si Si Si Si Si Si Si Si Si Si Si Si Si Si Si Si Si Si Si Si Si Si Si Si Si Si Si Si Si Si Si Si Si Si Si Si Si Si Si Si Si Si Si Si Si Si Si Si Si Si Si Si Si Si Si Si Si Si Si Si Si Si Si Si Si Si Si Si Si Si Si W", "lowest_form_A": [[2.83, 5.17, 0.98], [0.07, 2.16, 1.95], [5.24, 6.17, 22.59], [2.83, 0.36, 23.68], [1.24, 7.05, 24.38], [2.83, 13.69, 0.98], [0.07, 10.68, 1.95], [5.24, 14.68, 22.59], [2.83, 8.87, 23.68], [1.24, 15.56, 24.38], [1.49, 0.48, 1.1], [3.96, 0.62, 1.16], [1.39, 1.93, 22.72], [4.0, 2.03, 22.74], [3.91, 4.52, 23.6], [1.41, 4.79, 23.68], [4.14, 7.03, 24.36], [0.13, 2.95, 24.47], [1.49, 9.0, 1.1], [3.96, 9.14, 1.16], [1.39, 10.44, 22.72], [4.0, 10.54, 22.74], [3.91, 13.04, 23.6], [1.41, 13.3, 23.68], [4.14, 15.54, 24.36], [0.13, 11.46, 24.47], [2.79, 8.32, 3.04], [0.1, 5.74, 3.68], [2.76, 3.23, 4.53], [0.11, 0.63, 5.52], [2.8, 6.6, 6.31], [0.09, 4.07, 7.1], [2.83, 1.48, 7.95], [0.06, 7.44, 8.78], [2.85, 4.86, 9.64], [0.18, 2.36, 10.39], [2.54, 8.16, 11.38], [5.0, 1.09, 12.53], [2.89, 3.73, 13.39], [4.2, 6.97, 15.55], [2.54, 0.17, 15.21], [5.29, 2.8, 15.98], [2.58, 5.3, 16.83], [5.3, 7.91, 17.71], [2.63, 1.95, 18.53], [5.32, 4.5, 19.28], [2.57, 7.09, 20.2], [5.36, 1.13, 21.04], [2.6, 3.71, 21.82], [2.78, 16.84, 3.04], [0.09, 14.24, 3.67], [2.8, 11.75, 4.53], [0.11, 9.16, 5.45], [2.76, 15.1, 6.31], [0.09, 12.56, 7.03], [2.81, 10.01, 7.97], [0.08, 15.91, 8.95], [2.71, 13.41, 9.69], [0.15, 10.98, 10.43], [2.78, 16.81, 11.41], [4.02, 9.99, 12.08], [2.62, 11.88, 13.31], [5.3, 14.78, 14.27], [2.48, 8.77, 15.16], [5.33, 11.27, 15.88], [2.55, 13.84, 16.69], [5.27, 16.41, 17.68], [2.65, 10.46, 18.49], [5.27, 13.01, 19.24], [2.59, 15.6, 20.19], [5.35, 9.64, 21.05], [2.62, 12.21, 21.83], [1.44, 6.65, 2.04], [4.09, 6.66, 2.15], [4.09, 4.0, 2.65], [1.47, 4.01, 2.65], [1.41, 1.51, 3.73], [4.14, 1.52, 3.73], [1.43, 7.43, 4.62], [4.16, 7.46, 4.66], [1.44, 4.91, 5.38], [4.12, 4.9, 5.36], [4.12, 2.35, 6.23], [1.46, 2.36, 6.27], [4.15, 8.28, 7.22], [1.45, 8.3, 7.13], [4.16, 5.73, 7.99], [1.45, 5.74, 7.98], [1.48, 3.2, 8.78], [4.16, 3.19, 8.78], [1.5, 0.62, 9.67], [4.17, 0.7, 9.82], [4.1, 6.54, 10.76], [1.41, 6.49, 10.47], [1.6, 3.94, 11.42], [4.17, 4.04, 11.51], [0.92, 1.3, 12.22], [3.85, 7.92, 13.32], [1.23, 7.97, 13.34], [3.93, 1.91, 14.32], [1.48, 2.09, 14.31], [1.34, 4.56, 14.98], [4.07, 4.7, 15.08], [1.33, 7.01, 15.95], [3.94, 1.08, 16.81], [1.24, 1.06, 16.85], [3.95, 3.66, 17.62], [1.26, 3.62, 17.58], [1.27, 6.22, 18.48], [3.94, 6.22, 18.41], [1.26, 0.24, 19.35], [3.96, 0.25, 19.37], [1.26, 2.83, 20.16], [3.99, 2.83, 20.18], [3.95, 5.38, 20.94], [1.23, 5.36, 20.96], [3.96, 7.94, 21.86], [1.31, 7.91, 22.08], [1.44, 15.17, 2.04], [4.09, 15.18, 2.16], [4.1, 12.52, 2.65], [1.48, 12.52, 2.66], [1.43, 10.04, 3.7], [4.16, 10.02, 3.76], [1.41, 15.95, 4.62], [4.15, 15.97, 4.65], [1.45, 13.41, 5.36], [4.13, 13.42, 5.38], [4.13, 10.87, 6.26], [1.47, 10.87, 6.24], [4.13, 16.82, 7.12], [1.44, 16.8, 7.21], [4.09, 14.24, 8.01], [1.41, 14.25, 7.99], [1.44, 11.74, 8.75], [4.12, 11.73, 8.83], [1.4, 9.15, 9.61], [4.09, 9.12, 9.82], [4.05, 15.15, 10.48], [1.34, 15.1, 10.81], [1.35, 12.74, 11.53], [3.95, 12.3, 11.42], [1.7, 10.26, 11.9], [5.34, 14.04, 12.2], [3.92, 16.44, 13.46], [1.51, 16.2, 13.27], [3.95, 10.35, 14.3], [1.15, 10.39, 14.3], [1.27, 13.0, 14.83], [3.94, 12.99, 14.94], [3.96, 15.54, 15.95], [1.06, 15.5, 15.83], [3.96, 9.48, 16.73], [1.24, 9.59, 16.85], [3.94, 12.14, 17.52], [1.27, 12.15, 17.6], [1.27, 14.73, 18.44], [3.9, 14.7, 18.44], [1.26, 8.77, 19.34], [3.96, 8.76, 19.36], [1.28, 11.34, 20.16], [3.98, 11.32, 20.17], [3.94, 13.88, 20.96], [1.25, 13.88, 20.98], [3.97, 16.46, 21.86], [1.31, 16.42, 22.07], [5.28, 5.84, 13.06]], "top_of_the_easiest_route_A": [[2.83, 5.17, 0.98], [0.07, 2.16, 1.95], [5.24, 6.17, 22.59], [2.83, 0.36, 23.68], [1.24, 7.05, 24.38], [2.83, 13.69, 0.98], [0.07, 10.68, 1.95], [5.24, 14.68, 22.59], [2.83, 8.87, 23.68], [1.24, 15.56, 24.38], [1.49, 0.48, 1.1], [3.96, 0.62, 1.16], [1.39, 1.93, 22.72], [4.0, 2.03, 22.74], [3.91, 4.52, 23.6], [1.41, 4.79, 23.68], [4.14, 7.03, 24.36], [0.13, 2.95, 24.47], [1.49, 9.0, 1.1], [3.96, 9.14, 1.16], [1.39, 10.44, 22.72], [4.0, 10.54, 22.74], [3.91, 13.04, 23.6], [1.41, 13.3, 23.68], [4.14, 15.54, 24.36], [0.13, 11.46, 24.47], [2.79, 8.3, 3.02], [0.09, 5.7, 3.65], [2.79, 3.19, 4.5], [0.11, 0.6, 5.43], [2.77, 6.53, 6.25], [0.1, 4.0, 6.98], [2.81, 1.4, 7.9], [0.12, 7.38, 8.79], [2.81, 4.75, 9.54], [0.17, 2.31, 10.31], [2.8, 8.05, 11.34], [3.85, 1.63, 12.08], [2.52, 3.42, 13.18], [5.34, 6.34, 14.24], [2.59, 0.28, 15.26], [5.29, 2.82, 15.92], [2.65, 5.39, 16.85], [5.31, 7.92, 17.7], [2.63, 1.98, 18.54], [5.32, 4.5, 19.27], [2.58, 7.11, 20.22], [5.34, 1.13, 21.06], [2.61, 3.71, 21.83], [2.79, 16.82, 3.02], [0.1, 14.21, 3.66], [2.78, 11.71, 4.5], [0.11, 9.1, 5.44], [2.79, 15.04, 6.26], [0.1, 12.5, 7.03], [2.84, 9.94, 7.9], [0.07, 15.86, 8.73], [2.78, 13.26, 9.61], [0.17, 10.76, 10.38], [2.52, 16.7, 11.39], [4.04, 10.08, 12.07], [2.62, 11.92, 13.29], [5.24, 15.06, 14.2], [2.58, 8.73, 15.26], [5.24, 11.27, 15.97], [2.63, 13.86, 16.77], [5.27, 16.45, 17.73], [2.6, 10.49, 18.53], [5.3, 13.03, 19.28], [2.58, 15.61, 20.2], [5.34, 9.65, 21.04], [2.61, 12.22, 21.84], [1.44, 6.64, 2.03], [4.1, 6.65, 2.14], [4.1, 3.98, 2.63], [1.48, 3.99, 2.64], [1.42, 1.49, 3.68], [4.15, 1.48, 3.72], [1.41, 7.39, 4.58], [4.16, 7.42, 4.62], [1.44, 4.85, 5.31], [4.14, 4.85, 5.33], [4.13, 2.29, 6.2], [1.47, 2.3, 6.2], [4.13, 8.24, 7.09], [1.45, 8.24, 7.12], [4.14, 5.66, 7.89], [1.42, 5.67, 7.92], [1.45, 3.12, 8.66], [4.18, 3.07, 8.76], [1.41, 0.52, 9.58], [3.97, 0.52, 9.72], [4.1, 6.48, 10.39], [1.4, 6.38, 10.49], [1.28, 4.09, 11.25], [3.99, 3.77, 11.34], [1.4, 1.55, 12.02], [5.34, 5.53, 12.2], [3.97, 8.05, 13.38], [3.92, 1.97, 14.3], [1.24, 1.94, 14.4], [1.22, 7.0, 15.99], [3.8, 4.57, 14.94], [3.97, 7.04, 15.96], [1.59, 7.7, 13.42], [3.97, 1.14, 16.86], [1.24, 1.14, 16.9], [3.94, 3.68, 17.59], [1.27, 3.69, 17.55], [1.27, 6.23, 18.49], [3.95, 6.23, 18.52], [1.27, 0.27, 19.38], [3.95, 0.28, 19.4], [1.26, 2.86, 20.17], [3.99, 2.84, 20.19], [3.94, 5.37, 20.96], [1.25, 5.37, 20.99], [3.97, 7.96, 21.88], [1.31, 7.91, 22.09], [1.44, 15.16, 2.03], [4.1, 15.17, 2.14], [4.09, 12.5, 2.64], [1.48, 12.5, 2.64], [1.42, 10.0, 3.69], [4.15, 10.01, 3.72], [1.42, 15.91, 4.59], [4.15, 15.93, 4.62], [1.44, 13.37, 5.34], [4.13, 13.38, 5.34], [4.14, 10.83, 6.19], [1.47, 10.81, 6.21], [4.15, 16.72, 7.14], [1.45, 16.74, 7.09], [4.14, 14.19, 8.01], [1.47, 14.17, 7.94], [1.46, 11.62, 8.73], [4.16, 11.67, 8.72], [1.54, 9.06, 9.57], [4.14, 9.1, 9.76], [1.47, 14.98, 10.44], [1.5, 12.49, 11.32], [4.1, 12.35, 11.41], [1.67, 10.1, 12.05], [6.28, 13.3, 13.56], [3.76, 16.6, 13.36], [1.34, 16.5, 13.42], [3.96, 10.38, 14.32], [1.29, 10.43, 14.4], [1.31, 13.06, 14.93], [3.99, 13.06, 14.9], [3.96, 15.6, 15.97], [1.26, 15.57, 15.98], [3.95, 9.6, 16.86], [1.24, 9.6, 16.87], [3.96, 12.18, 17.6], [1.28, 12.18, 17.58], [1.28, 14.73, 18.48], [3.94, 14.73, 18.49], [1.25, 8.78, 19.39], [3.96, 8.78, 19.38], [1.26, 11.35, 20.2], [3.98, 11.35, 20.18], [3.94, 13.89, 20.97], [1.26, 13.88, 21.0], [3.97, 16.46, 21.87], [1.3, 16.43, 22.08], [0.09, 8.24, 11.52]]}, "notes_on_the_results": {"doubts": ["For W in place of Si, with one Si vacancy, at the boundary: its lowest form has an atom on another element's site, and might come apart. Such forms weren't sought systematically, so other cells may have one that was missed. In r²SCAN, at the relaxations' settings, it lies 0.18 eV under the lowest relaxed form with none, from which its barriers would be that much lower. The relaxed hops of its routes don't pass that form, so its barriers assume equilibrium between the forms, and leaving it may take more."]}, "run_times": ["search for forms and paths on the learned potential PET-MAD, 2 runs (167 atoms): 68 to 12,777 s each on 16 vCPUs (AMD EPYC, AMD EPYC 9755).", "r²SCAN relaxations of forms, paths and saddles in the DFT code, 26 runs (167 atoms): 19 to 214 s each on one H100.", "force constants on the learned potential PET-MAD, from which DFT's optimiser starts, 19 runs (167 atoms): 75 to 625 s each on 8 vCPUs (AMD EPYC, AMD EPYC 9755, Intel Xeon).", "search for forms and paths on the learned potential PET-MAD, 22 runs (95 to 167 atoms): 3 to 641 s each on 8 vCPUs (AMD EPYC, AMD EPYC 9755, Intel Xeon).", "r²SCAN single point, with a search for lower electronic states, in the DFT code, 17 runs (95 to 167 atoms): 33 to 58 s each on one H100.", "PBEsol stresses of the perfect crystal, for its lattice, in the DFT code (3 atoms): 6 s on 16 vCPUs (AMD EPYC).", "PBEsol single point, with a search for lower electronic states, in the DFT code, 6 runs (167 atoms): 20 to 44 s each on one H100.", "RPBE stresses of the perfect crystal, for its lattice, in the DFT code (3 atoms): 6 s on 16 vCPUs (AMD EPYC).", "RPBE single point, with a search for lower electronic states, in the DFT code, 5 runs (167 atoms): 21 to 26 s each on one H100.", "RPBE single point, with a search for lower electronic states, in the DFT code (167 atoms): 522 s on 16 vCPUs (AMD EPYC 9755).", "r²SCAN single point, with a search for lower electronic states, in the DFT code (168 atoms): 42 s on one H200.", "PBEsol single point, with a search for lower electronic states, in the DFT code (168 atoms): 24 s on one H200.", "RPBE single point, with a search for lower electronic states, in the DFT code (168 atoms): 18 s on one H200.", "r²SCAN relaxations of forms, paths and saddles in the DFT code, 3 runs (95 atoms): 159 to 326 s each on 8 vCPUs (AMD EPYC 9755).", "r²SCAN single point, with a search for lower electronic states, in the DFT code, in which at least one calculation stopped for want of memory (95 atoms): 948 s on 8 vCPUs (AMD EPYC 9755).", "r²SCAN single point, with a search for lower electronic states, in the DFT code, 3 runs (95 to 96 atoms): 488 to 554 s each on 8 vCPUs (AMD EPYC, AMD EPYC 9755).", "PBEsol single point, with a search for lower electronic states, in the DFT code, 3 runs (95 to 96 atoms): 212 to 282 s each on 8 vCPUs (AMD EPYC, AMD EPYC 9755).", "RPBE single point, with a search for lower electronic states, in the DFT code, 3 runs (95 to 96 atoms): 197 to 317 s each on 8 vCPUs (AMD EPYC, AMD EPYC 9755)."]}